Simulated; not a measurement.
{"formula": "Fr3K(TeO3)2", "space_group": "P-3m1", "property": "effective masses", "method": {"name": "r²SCAN+rVV10 without spin–orbit coupling or phonons, as the bare bands' conductivity masses, averaged over each edge's carriers at 300 K", "program": "The DFT code and BoltzTraP2 26.3.1"}, "notes": ["A carrier's mass is the harmonic mean over directions.", "The distance to the next band is the least at one k-point, among the states within 0.1 eV of the edge.", "Spin–orbit coupling on its heavy atoms can change the masses markedly.", "Coordinates of k are in the reciprocal axes of the conventional cell.", "The remaining notes are on the crystal's structure and ground state.", "Nearly all the compounds of Fr from which the hull is built are copies of like elements' compounds, so a missing competing phase is likelier than usual.", "The gap in r²SCAN+rVV10 is typically 20 to 30% too narrow, by our tests."], "caution": "Some of these results are doubtful; see the notes after them.", "values": {"electron_mass_mₑ": 1.5, "electron_masses_by_direction_mₑ": {"in the ab plane": 1.1, "along c": 5.8}, "electron_density_of_states_mass_mₑ": 2.7, "effective_density_of_conduction_states_at_300_K_per_cm3": 1.1e+20, "conduction_bottom_at": "K", "distance_to_the_next_conduction_band_eV": 0.0, "hole_mass_mₑ": 4.1, "hole_masses_by_direction_mₑ": {"in the ab plane": 27, "along c": 1.5}, "hole_density_of_states_mass_mₑ": 14, "effective_density_of_valence_states_at_300_K_per_cm3": 1.4e+21, "valence_top_at": "near k = (0.03, 0.34, 0.46)", "distance_to_the_next_valence_band_eV": 0.0}, "structure": {"cell": {"a": 6.596, "c": 7.984}, "sites": [["Fr", "1a", 0, 0, 0], ["Fr", "2d", "1/3", "2/3", 0.3522], ["K", "1b", 0, 0, 0.5], ["Te", "2d", "1/3", "2/3", 0.817], ["O", "6i", 0.1882, 0.8118, 0.7121]], "relaxed_in": "r²SCAN+rVV10", "starting_structure": "a guess, made by putting other elements into another crystal's structure, with its cell estimated from like compounds, by learned potentials and a fit to DFT's volumes"}, "ground_state": {"method": "r²SCAN+rVV10", "program": "dft", "energy_above_hull_meV_per_atom": 0, "magnetic_order": "none"}, "notes_on_the_results": {"notes": ["HSE06 puts the valence top at L, so the holes' masses may differ from these."], "on_the_method": {"known_error": "We have no test on bands as narrow as its holes', whose masses depend strongly on the functional, and whose real carriers often hop as small polarons, while in our tests the electrons' masses of 12 semiconductors were 8% off HSE06's."}}, "run_times": {"this_property": ["r²SCAN+rVV10 single point with band energies, 2 runs (12 atoms, 36 k-points): 35 s (bands at 1 k-point) and 51 s (bands at 31 k-points) on 4 vCPUs (Intel Xeon).", "r²SCAN+rVV10 single point with band energies, 4 runs (12 atoms, 36 k-points): from 22 s (bands at 320 k-points) to 42 s (bands at 205 k-points) on 16 vCPUs, summing to 1.9 min.", "BoltzTraP2, band interpolation and Boltzmann transport (12 atoms, 7 bands, 337 irreducible k-points): 5 s on 4 vCPUs (AMD EPYC).", "Together these used 37 vCPU-minutes."]}}